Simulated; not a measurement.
{"formula": "Cs3B3O4(OH)4·2H2O", "space_group": "Cmc2_1", "property": "effective masses", "method": {"name": "r²SCAN without spin–orbit coupling or phonons, as the bare bands' conductivity masses, averaged over each edge's carriers at 300 K", "program": "The DFT code and BoltzTraP2 26.3.1", "known_error": "We have no test on bands as narrow as its holes', whose masses depend strongly on the functional, and whose real carriers often hop as small polarons, while in our tests the electrons' masses of 12 semiconductors were 8% off HSE06's."}, "notes": ["A carrier's mass is the harmonic mean over directions.", "The distance to the next band is the least at one k-point, among the states within 0.1 eV of the edge.", "Coordinates of k are in the reciprocal axes of the conventional cell.", "The remaining notes are on the crystal's structure and ground state.", "The gap in r²SCAN is typically 20 to 30% too narrow, by our tests."], "structure": {"cell": {"a": 14.458, "b": 8.023, "c": 9.829}, "sites": [["Cs", "4a", 0, 0.1083, 0], ["Cs", "8b", 0.2097, 0.4539, 0.024], ["H", "8b", 0.0701, 0.2725, 0.53], ["H", "8b", 0.1025, 0.2463, 0.7471], ["H", "8b", 0.1537, 0.0725, 0.7658], ["H", "8b", 0.2193, 0.2069, 0.2587], ["B", "4a", 0, 0.4974, 0.7512], ["B", "8b", 0.0856, 0.2416, 0.32], ["O", "4a", 0, 0.159, 0.2901], ["O", "4a", 0, 0.3408, 0.6988], ["O", "8b", 0.0827, 0.4206, 0.2795], ["O", "8b", 0.1135, 0.225, 0.4652], ["O", "8b", 0.1593, 0.1922, 0.785], ["O", "8b", 0.1597, 0.1555, 0.2399]], "relaxed_in": "r²SCAN", "starting_structure": "a guess, made by putting other elements into another crystal's structure, and relaxing or resizing it with learned potentials"}, "values": {"electron_mass_mₑ": 0.53, "electron_masses_by_direction_mₑ": {"along a": 0.51, "along c": 0.55, "along b": 0.55}, "electron_density_of_states_mass_mₑ": 0.52, "effective_density_of_conduction_states_at_300_K_per_cm3": 9.5e+18, "conduction_bottom_at": "Γ", "distance_to_the_next_conduction_band_eV": 0.91, "hole_mass_mₑ": 6.6, "hole_masses_by_direction_mₑ": {"along c": 3.0, "along a": 14, "along b": 20}, "hole_density_of_states_mass_mₑ": 6.1, "effective_density_of_valence_states_at_300_K_per_cm3": 3.8e+20, "valence_top_at": "zone-boundary point k = (1, 0, 0)", "distance_to_the_next_valence_band_eV": 0.02}, "ground_state": {"method": "r²SCAN", "program": "dft", "energy_above_hull_meV_per_atom": 0, "magnetic_order": "none"}, "run_times": {"this_property": ["r²SCAN single point with band energies, 5 runs (48 atoms, 3×3×3 k-mesh): from 21 s (bands at 24 k-points) to 2.7 min (bands at 320 k-points) on 16 vCPUs (Intel Xeon), summing to 9.2 min.", "BoltzTraP2, band interpolation and Boltzmann transport (48 atoms, 5 bands, 273 irreducible k-points): 4 s on 4 vCPUs (AMD EPYC).", "Together these used 2.5 vCPU-hours."]}}